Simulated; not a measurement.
{"material": "amorphous Si₁₄Ga₅Te₇₂.₁Se₈.₉", "family": "chalcogenide glasses", "design": {"Ge": 0, "As": 0, "Sb": 0, "Si": 14, "Ga": 5, "chalcogens": {"Te": 89, "Se": 11}}, "nominal_atomic_percent": {"Si": 14, "Ga": 5, "Te": 72.09, "Se": 8.91}, "method": "One small cell of this glass, which a learned potential quenched from the melt. r²SCAN-D3 in the DFT code relaxed the atoms without spin, in a cell whose volume the potential had set, and HSE06 was run on the result. A gap lies between a cell's highest filled and lowest empty levels at Γ. The gap without tail states leaves about four orbitals per hundred atoms out of each band. The formation energy is from the elements' crystals, with no correction. The quench is many orders of magnitude faster than any real melt's, and the glass has no hydrogen or pores, so a deposited film may be denser or lighter. This composition may crystallise or unmix when it is really melted. In tests r²SCAN-D3 lowered the potential's resting cells by 20 to 75 meV/atom, so the potential's structures are approximate.", "check_against_measurements": "None of these values has been checked against measurements.", "atoms_in_the_cell": {"Ga": 4, "Se": 7, "Si": 11, "Te": 57}, "shows_crystalline_order": false, "formation_energy_ev_per_atom": -0.034, "r2scan_gap_ev": 0.55, "r2scan_gap_without_tail_states_ev": 1.144, "hse06_gap_ev": 0.863, "hse06_gap_without_tail_states_ev": 1.523, "relaxation": {"converged": true, "steps": 29, "energy_change_ev": -2.844, "largest_force_left_ev_per_angstrom": 0.03}, "structure_from_the_learned_potential": {"cubic_cell_side_angstrom": 14.124, "positions_angstrom": {"Ga": [[3.428, 9.137, 13.615], [4.658, 1.94, 3.745], [4.613, 12.198, 2.788], [8.492, 0.582, 1.321]], "Se": [[12.586, 12.847, 4.046], [1.29, 12.63, 6.551], [11.766, 11.669, 7.246], [10.103, 12.907, 1.638], [0.689, 1.701, 4.693], [4.091, 0.638, 5.685], [11.135, 2.605, 13.071]], "Si": [[11.499, 11.092, 5.04], [2.085, 14.042, 4.907], [10.739, 3.802, 0.871], [10.845, 9.877, 11.915], [13.202, 13.161, 6.231], [0.066, 9.243, 13.495], [4.164, 13.809, 10.284], [9.724, 12.399, 13.59], [1.859, 1.872, 12.192], [13.332, 2.881, 13.681], [6.012, 8.354, 10.538]], "Te": [[4.513, 4.136, 10.343], [1.57, 7.777, 0.739], [3.322, 9.083, 4.612], [9.535, 5.923, 0.25], [6.161, 1.005, 9.379], [6.252, 10.848, 10.834], [9.098, 11.081, 4.249], [5.181, 11.023, 5.03], [0.671, 4.094, 12.024], [12.399, 7.924, 12.305], [4.8, 7.219, 12.439], [8.282, 9.839, 6.603], [9.656, 2.997, 9.2], [2.105, 12.832, 2.686], [6.81, 8.623, 1.98], [12.831, 1.385, 7.023], [5.892, 0.306, 2.08], [8.212, 0.128, 12.865], [0.347, 0.65, 13.793], [11.739, 4.814, 9.367], [10.874, 6.559, 7.444], [4.123, 11.508, 9.189], [9.859, 9.487, 9.622], [13.959, 10.778, 9.592], [0.026, 5.104, 6.006], [2.339, 3.001, 2.77], [11.705, 12.249, 12.006], [8.991, 6.766, 3.727], [8.922, 9.994, 13.551], [8.379, 0.572, 5.653], [3.82, 4.582, 0.753], [10.66, 4.978, 5.162], [1.708, 10.363, 11.938], [5.507, 5.432, 8.06], [4.583, 7.239, 2.889], [6.167, 4.027, 4.119], [8.321, 7.271, 10.416], [12.706, 8.886, 4.701], [7.115, 4.473, 0.134], [11.208, 0.747, 9.214], [4.655, 8.076, 8.435], [7.473, 13.212, 7.819], [1.961, 0.85, 9.878], [5.32, 10.682, 0.653], [7.3, 3.049, 6.427], [0.716, 8.846, 7.861], [9.557, 2.545, 2.705], [11.717, 8.653, 2.136], [7.094, 4.225, 11.505], [4.115, 2.059, 13.33], [13.1, 4.239, 1.669], [1.898, 5.632, 4.078], [4.307, 13.354, 12.767], [0.893, 6.771, 9.688], [13.141, 10.787, 1.064], [7.312, 7.337, 5.867], [1.794, 4.702, 8.115]]}}, "structure_relaxed_by_dft": {"cubic_cell_side_angstrom": 14.124, "positions_angstrom": {"Ga": [[3.552, 9.024, 13.472], [4.556, 1.736, 4.003], [4.521, 12.135, 2.895], [8.393, 0.503, 1.155]], "Se": [[12.21, 13.073, 4.192], [1.033, 12.534, 6.553], [11.663, 11.807, 7.437], [9.925, 12.8, 1.553], [0.576, 1.623, 4.774], [3.971, 0.384, 5.895], [11.075, 2.432, 12.834]], "Si": [[11.245, 11.26, 5.223], [1.96, 13.965, 5.013], [10.628, 3.791, 0.496], [10.931, 9.725, 11.821], [13.011, 13.305, 6.326], [0.098, 9.327, 13.729], [4.391, 14.01, 10.082], [9.601, 12.357, 13.465], [1.813, 1.603, 12.017], [13.247, 2.727, 13.467], [6.341, 8.471, 10.458]], "Te": [[4.66, 3.804, 10.986], [1.682, 7.715, 0.623], [2.824, 9.135, 3.999], [9.56, 5.934, 13.9], [6.049, 1.765, 9.587], [6.808, 10.946, 10.815], [8.788, 11.196, 4.573], [4.682, 10.76, 5.107], [0.7, 3.861, 11.85], [12.584, 7.928, 12.47], [5.307, 7.382, 12.503], [8.286, 9.594, 6.732], [9.516, 3.36, 9.277], [2.088, 13.065, 2.656], [6.653, 8.907, 2.348], [12.676, 1.512, 7.201], [5.877, 0.235, 2.247], [8.124, 0.08, 12.708], [0.143, 0.432, 13.514], [11.873, 4.861, 9.226], [11.254, 6.62, 7.217], [5.207, 12.008, 8.66], [10.29, 9.23, 9.461], [0.166, 10.747, 9.879], [0.271, 5.349, 5.742], [2.231, 2.488, 2.705], [11.605, 12.149, 11.874], [9.267, 6.519, 3.641], [8.823, 9.897, 13.238], [8.119, 0.507, 5.64], [3.518, 4.475, 0.566], [11.244, 4.978, 4.945], [1.666, 10.818, 12.307], [5.79, 5.315, 8.756], [4.579, 7.251, 2.774], [5.431, 4.038, 4.744], [8.494, 7.163, 9.955], [12.469, 9.089, 4.867], [6.22, 4.121, 1.341], [10.64, 0.852, 9.14], [4.815, 7.889, 8.518], [8.01, 13.596, 8.164], [2.041, 0.704, 9.654], [5.296, 10.73, 0.702], [7.789, 3.228, 6.023], [1.134, 8.987, 8.107], [9.138, 2.74, 2.251], [11.52, 8.958, 2.302], [7.427, 4.474, 12.872], [3.996, 1.737, 13.342], [12.966, 4.161, 1.396], [1.907, 5.211, 3.592], [4.412, 13.184, 12.429], [0.82, 6.603, 9.542], [13.104, 10.914, 1.177], [7.442, 7.219, 5.536], [2.229, 5.09, 7.771]]}}, "run_times": ["a learned potential's quench at 0.5 K/ps in LAMMPS, 4 melts to a run, 4 runs (399 to 401 atoms): 7,049 to 7,253 s each on 4 vCPUs (AMD EPYC).", "a learned potential's quench of 6 small cells in LAMMPS (79 atoms): 246 s on 4 vCPUs (AMD EPYC).", "r²SCAN-D3 relaxation, 6 runs (79 atoms): 183 to 784 s each on 16 vCPUs (AMD EPYC, Intel Xeon).", "r²SCAN-D3 single point, 6 runs (79 atoms): 10 to 19 s each on 16 vCPUs (AMD EPYC).", "HSE06 single point, 6 runs (79 atoms): 27 to 47 s each on 16 vCPUs (AMD EPYC)."]}